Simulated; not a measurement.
{"film": "amorphous In–Ga–Zn oxide (In:Ga:Zn = 2:2:1)", "defect": "one F in place of an O", "series": "F atoms in place of O in amorphous In–Ga–Zn oxide (In:Ga:Zn = 2:2:1), from site to site", "method": "Plane-wave PAW DFT in our DFT code, at the one k-point (¼, ¼, ¼) and at the film's own fixed lattice. r²SCAN found the structures, with the middle of a smooth cutoff at 330 eV in the searches and then at 540 eV. HSE06, DD-PBE0 and HISS are single points at those structures, at 510 eV. DD-PBE0 has 1/ε∞ = 0.278 of exact exchange, by the film's calculated ε∞, and HISS is a double range-separated hybrid. An even number of electrons was relaxed without spin, and then tested for a lower magnetic state in r²SCAN, but not in the hybrids. \"HSE06, relaxed\" is no single point, but has each structure converged again in HSE06. At each charge DFT relaxed starting structures about the site. Where a first round of those gave a form of the wanted sort, with an even number of electrons, a learned potential proposed more. The lowest form of that sort was taken, which needn't be the lowest in the cell. Where hops were searched, it then settled, step by step, into any lower minimum that it reaches with its charge kept, either over less than 0.2 eV or, if that minimum is no hop away, by a way no higher than its lowest hop. The film wasn't annealed about it. At +1 it's the ion F⁻ at the chosen O's site, or within 2.5 Å of it. At −1, r²SCAN searched for a form that traps two further electrons on metals, of which one lies within 4.2 Å of that site or of the ion. Where there is none, or the level (+1/−1) lies over the conduction edge, it's a shallow donor as far as this search shows, and any such trap is at most metastable. Its starts had the ion at or beside its site, so that form and level are for an ion that has had no time to diffuse away. Parting into a neutral vacancy and a distant ion is often lower, and is estimated apart, where both were calculated. That adds the vacancy's formation energy to that of the added ion that is its cell's lowest in r²SCAN, with no interaction or barrier. Charge 0 wasn't searched, since all three traps of one electron that we tested gave it to the band in a larger cell. A hop moves the defect by over 1.5 Å, or changes which anions are bonded to each other. It keeps its charge all the way, and in r²SCAN has a barrier back of at least 0.15 eV. Ways on which the charge leaves for a band weren't aimed at, and don't count. A move of under 2.5 Å counts only if the ion both loses a metal and gains one. Changing places with an O was hardly searched. A hop may only cross the void that it's in, and leaving that can take several times as much, so the lowest doesn't show how mobile it is. Its hops were aimed at places between the film's atoms. Most leave its own site vacant, though an O may move in. Those by way of a second vacancy, which may be far lower, weren't searched. A hop's barrier is r²SCAN's highest saddle over the start, with no zero-point energy or correction for images. Where it has several, those within 0.1 eV of that one were tested too, and some lower ones, as where its prefactor is large. Its rate adds the waiting time over any of them that lengthens the wait by a quarter or more in some method. An untested one may still be the slowest. A rate is along that one way, and counts no time in any minimum but the start. A hop's end may fall further. A single hop may be undone, so these aren't the activation energies of diffusion. Climbing-image nudged elastic bands (NEBs) ran towards the likeliest neighbouring minima. A saddle was sought at each hump, and any that converged was relaxed down both sides, until saddles, or NEBs with no hump, joined the two ends, or a few rounds had run. The lowest hops found are given, with each sort of end in turn. Rates are from harmonic transition-state theory with quantum modes and no thermal expansion, times Skodje and Truhlar's tunnelling factor for a parabolic barrier. A prefactor is one saddle's rate divided by exp(−barrier/kT), so it includes the zero-point energy, which the barrier leaves out. Every method's rate has r²SCAN's prefactor, in which any other mode within 15 cm⁻¹ of zero counts as 15. The modes are the whole cell's, at the lower cutoff. Structures and charges are r²SCAN's. A way that was still unjoined after a few rounds of NEBs was dropped, unless those put it under every joined hop, in which case more were run. In, Ga and Zn count as bonded to O, F or N within 2.65, 2.35 and 2.5 Å, and to Cl within 0.35 more. Two anions are bonded within 2.1 Å, or 2.3 with Cl. A metal's count of O leaves out an added O₂. Its bond to O is broken or made if it passes that length by 0.15 Å on both sides.", "film's_making": "The film is modelled by 8 cubic, periodic and stoichiometric cells of 168 atoms, with no surface and no hydrogen of their own. A learned potential cooled each from a melt, at 10 K/ps from 1,900 to 700 K, at no pressure. r²SCAN relaxed the cells to zero pressure, though a cube keeps a shear stress of about 1 GPa, and aged them: it put a vacancy (neutral, and +2) or a proton at each O, or a hydride beside each metal atom, relaxed, undid that and relaxed again, and kept any form that was over 0.04 eV lower with no O–O or metal–metal bond. A wider search can still find lower ones. A sputtered or ALD film isn't made so, and its structure may differ.", "known_errors": "At 14 sites of seven such defects in two compositions, r²SCAN's search was repeated with about twice the starts and paths. Two, of F and Cl in an O's place, found lower starts and hadn't ended. Of the others' 14 lowest barriers, eight stayed within 0.05 eV, and six fell, by 3 to 23%, so a lower hop is often missed. Converged again in cells four times as large, in r²SCAN at the lower cutoff, 13 barriers moved by 0.06 eV (root mean square; 4% of their mean), and one of them by about 20%. Another, which moves 26 atoms, didn't converge there. At the same structures, 94 r²SCAN barriers, none of them O₂'s, differed in VASP by 0.05 eV (root mean square; 4% of their mean), and the oxide ion's by 9%. Against the RPA at the same structures, 131 barriers of F, Cl, N₂ and the oxide ion differed by 8% in r²SCAN, 4% in HSE06, 5% in DD-PBE0 and 14% in HISS (root mean squares, over their mean of 1.3 eV). These defects' prefactors weren't tested, and nor was the harmonic approximation.", "lab_check": "We know of no measured barrier or rate that is surely this defect's, so these values are unchecked.", "cell": {"atoms": "In28 Ga28 Zn14 O98", "side_Å": 13.03, "film's_density_g/cm³": 5.88}, "site": "cell 6, site 159 (In3), an O that was chosen at random, apart from its cell's others, though its defect then led to a lower form of the cell", "charges": [{"charge": "+1", "start": {"it_is": "a fluoride ion", "its_anions": [{"atom": "F", "its_metals_(and_how_many_O_each_has)": "In at 2.16 Å (4 O), In at 2.26 Å (5 O), In at 2.40 Å (5 O)", "Bader_charge_e": -0.79}]}, "search": "18 relaxations at neighbouring places, 11 NEBs and 9 saddles, some of which may be the same", "hops": [{"hop": "F moves to another place", "its_move_Å": 3.48, "its_metals": {"kept": "In", "lost": "In2", "gained": "InZn"}, "from_its_site_at_the_start_and_the_end_Å": [0.1, 3.4], "an_O_ends_within_1_Å_of_where_it_was": false, "saddles_on_the_way": 2, "film's_change": {"furthest_move": "F by 3.48 Å", "move_over_0.5_Å": "1 F and 2 O", "bonds_broken": "3 In–O, 1 Ga–O and 1 Zn–O", "bonds_made": "1 In–O, 1 Ga–O and 1 Zn–O"}, "saddle": {"its_unstable_mode_moves_most": "O", "its_anions": [{"atom": "F", "its_metals_(and_how_many_O_each_has)": "Zn at 1.91 Å (3 O), In at 2.28 Å (5 O), In at 2.29 Å (5 O)", "Bader_charge_e": -0.78}], "moving_O's_metals": "In at 2.05 Å (4 O), In at 2.13 Å (5 O), In at 2.37 Å (5 O), Zn at 2.45 Å (3 O)", "atoms_within_3.5_Å_of_the_moving_O_xyz": "O 0.00 0.00 0.00; In 0.87 0.76 1.70; In 0.71 0.51 -1.94; In -1.22 -1.85 -0.83; Zn -1.81 1.63 0.17; F -2.52 -0.01 -0.50; O -1.25 1.32 1.98; O 0.17 -1.47 -2.38; O 2.71 1.02 -1.53; O 0.06 2.54 -2.26", "imaginary_wavenumber_cm⁻¹": 75}, "end": {"it_is": "a fluoride ion", "its_anions": [{"atom": "F", "its_metals_(and_how_many_O_each_has)": "Zn at 1.98 Å (3 O), In at 2.29 Å (5 O), In at 2.32 Å (5 O)", "Bader_charge_e": -0.8}]}, "end_over_the_start_eV": {"r²SCAN": 1.09, "HSE06": 1.04, "DD-PBE0": 1.04, "HISS": 1.04, "HSE06, relaxed": 1.06}, "barrier_eV": {"r²SCAN": 1.58, "HSE06": 1.66, "DD-PBE0": 1.66, "HISS": 1.72, "HSE06, relaxed": 1.6}, "barrier's_range_across_methods": {"eV": 0.14, "percent_of_their_mean": 8}, "zero-point_change_eV": -0.03, "rates": {"100 °C": {"prefactor_THz": 52.0, "log10_of_the_rate_per_second": {"r²SCAN": -7.6, "HSE06": -8.7, "DD-PBE0": -8.8, "HISS": -9.5, "HSE06, relaxed": -7.9}, "range_in_decades": 1.9}, "250 °C": {"prefactor_THz": 50.0, "log10_of_the_rate_per_second": {"r²SCAN": -1.5, "HSE06": -2.3, "DD-PBE0": -2.3, "HISS": -2.8, "HSE06, relaxed": -1.7}, "range_in_decades": 1.3}, "400 °C": {"prefactor_THz": 50.0, "log10_of_the_rate_per_second": {"r²SCAN": 1.9, "HSE06": 1.3, "DD-PBE0": 1.2, "HISS": 0.8, "HSE06, relaxed": 1.7}, "range_in_decades": 1.0}}}], "barriers_of_the_other_hops_that_were_found,_in_r²SCAN_at_the_lower_cutoff_eV": [1.96, 2.84], "notes": ["r²SCAN's search also met a minimum 0.25 eV under the start, with the defect 4.2 Å away and 3 of the atoms moved by over 0.5 Å."]}], "note_on_the_runs": "A run of rough relaxations has up to four, with the time of all and the steps of the longest.", "run_times": ["rough r²SCAN relaxations of a search, in our DFT code, 5 runs (168 atoms): 487 to 2,420 s each on 4 vCPUs (AMD EPYC, Intel Xeon).", "rough r²SCAN bands, with their saddles and descents, in our DFT code, 11 runs (168 atoms): 302 to 5,390 s each on 4 vCPUs (AMD EPYC, Intel Xeon).", "r²SCAN saddle search and single point, in our DFT code (168 atoms): 255 s on 8 vCPUs (AMD EPYC).", "single points in HSE06, DD-PBE0, HISS, with the search for lower states, in our DFT code, 2 runs (168 atoms): 44 s each on one H100.", "HSE06 saddle search and single point, in our DFT code (168 atoms): 59 s on one H100.", "r²SCAN relaxation and single point, in our DFT code (168 atoms): 282 s on 8 vCPUs (Intel Xeon).", "HSE06 relaxation and single point, in our DFT code (168 atoms): 31 s on one H100.", "the whole cell's rough r²SCAN force constants, by finite differences, in our DFT code, 2 runs (168 atoms): 225 to 227 s each on one H100."]}